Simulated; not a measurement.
{"material": "Pmc2₁ InGaN₂(010) [wurtzite (10-10)] on Pmc2₁ AlInN₂(010) [wurtzite (10-10)]", "family": "junctions of semiconductors and insulators", "design": {"substrate": "AlInN2", "film": "InGaN2", "fit": 1}, "method": "One abrupt interface between two stoichiometric slabs in vacuum, at 0 K, with the film strained to the substrate. Indices are on the axes of each space group's standard setting. Each crystal was relaxed beforehand in r²SCAN+rVV10 in VASP. The learned potential PET-MAD ranked its faces and endings, and with D3 chose the arrangement, and but for magnetic metals and some other magnets set the film's thinning and inner displacements and each slab's far face, which DFT holds as they are. r²SCAN+rVV10 in our DFT code (PAW, 480 eV, dipole correction) relaxed up to 6 Å on each side of the interface, and the same atoms of each slab alone, for up to three pairs of endings. The values are those of the pair with the highest work of separation less the cost of its two cuts, which is the potential's less what the bare slabs gain in DFT. Band edges are those of the unstrained bulk crystals in HSE06, plus any spin–orbit shift from r²SCAN in VASP, lined up by the atoms' potentials in each slab's middle, and followed to the interface along any field there.", "check_against_measurements": {"summary": "The valence offsets were compared with published measurements on 103 pairs, whatever face was measured, and the conduction offsets on 40, many of them derived from measured gaps. They were 0.91 and 0.93 eV off (root mean square). Half of the valence offsets were within 0.38 eV, but 19 missed by over 1 eV, and the worst by 3.9 eV. Sorted afterwards, those with a face that is said to be made neutral by a partly filled plane, or with a warning of a field, did no better than predicting no change, and those with a gap of over 6 eV were about 1.2 eV off. The work and the dipole are unchecked. About a fifth of the library was added after this comparison: most of its magnets, ordered alloys and semimetals, every crystal of over 24 atoms, and those with Pr, Nd or a noble gas.", "properties": {"valence offset": {"bar": "missed, with a mean error in a change of 0.92 eV, against a bar of 0.35 and 1.76 for predicting no change", "least_change_taken_as_resolved": "0.95 eV"}, "conduction offset": {"bar": "missed, with a mean error in a change of 0.70 eV, against a bar of 0.35 and 1.42 for predicting no change", "least_change_taken_as_resolved": "0.95 eV"}}}, "warnings": ["Under this face, AlInN₂'s ordered cell has planes with unlike shares of In and Al, where a random alloy's are alike. So its bare levels and the values belong to this ordering and ending, and needn't be the alloy's.", "Under this face, InGaN₂'s ordered cell has planes with unlike shares of In and Ga, where a random alloy's are alike. So its bare levels and the values belong to this ordering and ending, and needn't be the alloy's.", "AlInN₂ is a small ordered cell, which stands for a crystal whose mixed atoms are usually disordered. Its gap and band edges may differ from a random one's by a few tenths of an eV.", "InGaN₂ is a small ordered cell, which stands for a crystal whose mixed atoms are usually disordered. Its gap and band edges may differ from a random one's by a few tenths of an eV.", "Nothing tests how far the two crystals would react in time, or whether this interface could be grown. Other faces, endings or oxygen contents can give very different values."], "substrate": {"formula": "AlInN2", "space_group": "Pmc2_1", "lattice_lengths_A": [3.288, 5.762, 5.368], "face": "(010)", "cells_in_the_ending": 1, "outer_planes_before_relaxing": "InN, AlN at 1.0 Å, AlN at 2.7 Å", "on_the_relaxed_bare_face": "each element's outermost atom lies at a depth of 0.0 Å for N, 0.1 Å for In and 0.8 Å for Al", "hse06_gap_eV": 2.51, "r2scan_rvv10_gap_without_spin_orbit_coupling_eV": 1.75, "spin_orbit_coupling_included": true, "bare_ionisation_energy_eV": 6.04, "bare_electron_affinity_eV": 3.53}, "film": {"formula": "InGaN2", "space_group": "Pmc2_1", "lattice_lengths_A": [3.341, 5.848, 5.45], "face": "(010)", "cells_in_the_ending": 1, "outer_planes_before_relaxing": "InN, GaN at 1.0 Å, GaN at 2.8 Å", "on_the_relaxed_bare_face": "each element's outermost atom lies at a depth of 0.0 Å for N, 0.2 Å for In and 0.9 Å for Ga", "note": "The lattice lengths are the unstrained crystal's, and the bare levels the strained film's.", "hse06_gap_eV": 1.59, "r2scan_rvv10_gap_without_spin_orbit_coupling_eV": 0.82, "spin_orbit_coupling_included": true, "bare_ionisation_energy_eV": 5.79, "bare_electron_affinity_eV": 4.19}, "fit": "1 cell of InGaN₂(010) on 1 of AlInN₂(010), with [100] along [100], in 17.7 Å² and 64 atoms; the film is strained by −1.5% and −1.6% in the plane and +1.2% along its normal", "values": {"valence_offset_eV": 0.36, "conduction_offset_eV": -0.56, "work_of_separation_J_per_m2": 3.81, "shortest_distance_across_A": 2.15, "interface_dipole_eV": 0.11, "alignment": "straddling (type I), with the lower conduction edge in InGaN₂ and the higher valence edge in InGaN₂"}, "standard_errors": {"valence_offset_eV": 0.03, "conduction_offset_eV": 0.03, "interface_dipole_eV": 0.4, "shortest_distance_across_A": 0.09}, "definitions": {"valence_offset_eV": "The film's valence edge less the substrate's.", "conduction_offset_eV": "The film's conduction edge less the substrate's.", "work_of_separation_J_per_m2": "The energy to part the interface into two relaxed slabs, with the film still strained.", "shortest_distance_across_A": "The shortest distance between an atom of the substrate and one of the film.", "interface_dipole_eV": "How far joining raises the film's levels against the substrate's, from where a common vacuum level puts them.", "standard_errors": "Rough allowances for tied endings, a field in a slab, charge in r²SCAN's bands or a semimetal's gap on the k-mesh. They aren't statistical, and leave out the method's own error."}, "search": ["the learned potential PET-MAD, with D3's dispersion, relaxed 32 placings of 2 pairs of endings, and has a work of separation of 3.73 J/m² for this one", "AlInN₂ ends, before relaxing and in one cell of its face, in InN, AlN at 1.0 Å, AlN at 2.7 Å", "InGaN₂ ends, before relaxing and in one cell of its face, in InN, GaN at 1.0 Å, GaN at 2.8 Å", "AlInN₂'s indices are on its ordered cell's axes, and its (010) is the (10-10) face of its parent wurtzite", "InGaN₂'s indices are on its ordered cell's axes, and its (010) is the (10-10) face of its parent wurtzite"], "other_endings": ["in the same DFT with InGaN₂ ending in GaN, InN at 1.0 Å, which ranks 0.08 J/m² behind: valence offset +0.29 eV, conduction offset −0.63 eV, dipole +0.90 eV and work of separation 3.82 J/m², with a bare ionisation energy of 6.64 eV for InGaN₂ and Ga–N nearest across (its joined cell's furthest atom, of N, moved 0.10 Å)", "another pair of endings ties with the first, in this ranking or in the potential's alone, so its values could have come first"], "bonding": "shortest distance across 2.15 Å (N–In, the film's atom first); contacts within 1.17 times their covalent radii and 0.7 Å of both atoms' shortest: N–In 5.7 per nm² at 2.15 Å, In–N 5.7 per nm² at 2.16 Å", "structure": {"cell_A": [[3.288, 0.0, 0.0], [0.0, 5.368, 0.0], [0.0, 0.0, 57.6]], "symbols": "In N Al N N Al N In In N Al N N Al N In In N Al N N Al N In In N Al N N Al N In In N Ga N N Ga N In In N Ga N N Ga N In In N Ga N N Ga N In In N Ga N N Ga N In", "substrate_atoms": 32, "positions_from_the_learned_potential_A": [[3.29, 5.17, 6.7], [3.29, 3.13, 6.54], [1.64, 2.66, 7.32], [1.64, 0.78, 7.56], [1.64, 3.48, 9.08], [1.64, 5.35, 9.3], [3.29, 0.51, 10.12], [3.29, 2.69, 10.18], [0.0, 5.36, 12.21], [0.0, 3.18, 12.29], [1.64, 2.67, 13.15], [1.64, 0.8, 13.31], [1.64, 3.48, 14.85], [1.64, 5.36, 15.0], [0.0, 0.5, 15.87], [0.0, 2.68, 15.94], [0.0, 5.36, 17.97], [0.0, 3.18, 18.05], [1.64, 2.67, 18.92], [1.64, 0.8, 19.07], [1.64, 3.48, 20.61], [1.64, 5.36, 20.76], [0.0, 0.5, 21.63], [0.0, 2.68, 21.71], [0.0, 5.36, 23.72], [0.0, 3.19, 23.8], [1.65, 2.67, 24.66], [1.64, 0.79, 24.81], [1.65, 3.48, 26.36], [1.65, 5.35, 26.51], [0.0, 0.5, 27.37], [0.0, 2.68, 27.45], [0.01, 2.5, 50.84], [0.01, 0.47, 51.06], [1.65, 5.36, 50.18], [1.65, 3.44, 49.96], [1.65, 0.75, 48.33], [1.65, 2.66, 48.15], [0.01, 3.22, 47.26], [0.01, 0.01, 47.22], [0.0, 2.68, 45.18], [0.01, 0.52, 45.12], [1.65, 5.36, 44.18], [1.65, 3.43, 44.07], [1.65, 0.75, 42.4], [1.65, 2.68, 42.29], [0.0, 3.21, 41.35], [0.01, 5.37, 41.29], [0.0, 2.68, 39.26], [0.01, 0.52, 39.2], [1.65, 5.36, 38.25], [1.65, 3.43, 38.14], [1.65, 0.75, 36.48], [1.65, 2.68, 36.37], [0.0, 3.21, 35.43], [0.01, 5.37, 35.37], [0.01, 2.68, 33.34], [0.01, 0.53, 33.28], [1.65, 5.35, 32.35], [1.65, 3.43, 32.24], [1.65, 0.74, 30.58], [1.65, 2.67, 30.46], [0.01, 3.2, 29.53], [0.0, 5.36, 29.47]], "relaxed_positions_A": [[3.29, 5.17, 6.7], [3.29, 3.13, 6.54], [1.64, 2.66, 7.32], [1.64, 0.78, 7.56], [1.64, 3.48, 9.08], [1.64, 5.35, 9.3], [3.29, 0.51, 10.12], [3.29, 2.69, 10.18], [0.0, 5.36, 12.21], [0.0, 3.18, 12.29], [1.64, 2.67, 13.15], [1.64, 0.8, 13.31], [1.64, 3.48, 14.85], [1.64, 5.36, 15.0], [0.0, 0.5, 15.87], [0.0, 2.68, 15.94], [0.0, 5.36, 17.97], [0.0, 3.18, 18.05], [1.64, 2.67, 18.92], [1.64, 0.8, 19.07], [1.64, 3.48, 20.61], [1.64, 5.36, 20.76], [0.0, 0.5, 21.63], [0.0, 2.68, 21.71], [0.0, 5.36, 23.73], [0.0, 3.19, 23.81], [1.65, 2.67, 24.67], [1.65, 0.8, 24.82], [1.65, 3.48, 26.36], [1.65, 5.36, 26.52], [0.0, 0.5, 27.38], [0.0, 2.68, 27.45], [0.01, 2.49, 50.86], [0.01, 0.47, 51.08], [1.65, 5.36, 50.2], [1.65, 3.44, 49.98], [1.65, 0.74, 48.35], [1.65, 2.66, 48.17], [0.01, 3.22, 47.28], [0.01, 0.01, 47.24], [0.0, 2.68, 45.2], [0.0, 0.52, 45.14], [1.65, 5.36, 44.2], [1.65, 3.43, 44.09], [1.65, 0.75, 42.42], [1.65, 2.67, 42.31], [0.0, 3.21, 41.37], [0.0, 5.36, 41.31], [0.0, 2.68, 39.28], [0.0, 0.52, 39.22], [1.65, 5.36, 38.27], [1.65, 3.43, 38.16], [1.65, 0.75, 36.5], [1.65, 2.67, 36.39], [0.0, 3.21, 35.45], [0.0, 5.36, 35.39], [0.0, 2.68, 33.36], [0.0, 0.52, 33.3], [1.65, 5.35, 32.36], [1.65, 3.43, 32.25], [1.65, 0.74, 30.59], [1.65, 2.67, 30.48], [0.0, 3.2, 29.54], [0.0, 5.36, 29.48]], "largest_force_eV_per_A": 0.029}, "run_times": ["structure search with the learned potential PET-MAD and D3 (64 atoms): 144 s on 16 vCPUs (AMD EPYC).", "r²SCAN+rVV10 potentials and edges of a bulk crystal in our DFT code, 2 runs (8 atoms): 4 to 5 s each on 16 vCPUs (AMD EPYC).", "HSE06 band edges of a bulk crystal in our DFT code, 2 runs (8 atoms): 9 to 22 s each on 16 vCPUs (AMD EPYC).", "r²SCAN+rVV10 relaxation of a slab in our DFT code, 5 runs (32 to 64 atoms): 22 to 87 s each on 16 vCPUs (AMD EPYC, Intel Xeon).", "r²SCAN+rVV10 single point of a slab in our DFT code, 5 runs (32 to 64 atoms): 13 to 43 s each on 16 vCPUs (AMD EPYC)."]}